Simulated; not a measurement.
{"material": "Fm-3m Cu(100) on Cmcm La₃TaO₇(100)", "family": "metals on semiconductors and insulators", "design": {"substrate": "La3TaO7", "film": "Cu", "fit": 1}, "method": "One abrupt interface between two stoichiometric slabs in vacuum, at 0 K, with the film strained to the substrate. Indices are on the axes of each space group's standard setting. Each crystal was relaxed beforehand in r²SCAN+rVV10 in VASP. The learned potential PET-MAD ranked its faces and endings, and with D3 chose the arrangement, and but for magnetic metals and some other magnets set the film's thinning and inner displacements and each slab's far face, which DFT holds as they are. r²SCAN+rVV10 in our DFT code (PAW, 480 eV, dipole correction) relaxed up to 6 Å on each side of the interface, and the same atoms of each slab alone, for up to three pairs of endings. The values are those of the pair with the highest work of separation less the cost of its two cuts, which is the potential's less what the bare slabs gain in DFT. Band edges are those of the unstrained bulk crystals in HSE06, plus any spin–orbit shift from r²SCAN in VASP, lined up by the atoms' potentials in each slab's middle, and followed to the interface along any field there.", "check_against_measurements": {"summary": "The barriers were compared with published measurements on 249 pairs, whatever face was measured and with a pair's two barriers related by its measured gap, and were 0.45 eV off for electrons and 0.53 for holes (root mean square), with the largest misses on wide gaps. Their differences between two substrates under one metal beat predicting none, though for electrons only narrowly without the gaps of over 5 eV, but those between two metals on one substrate didn't: they were 0.44 eV off against 0.38, though 70% of those measured at 0.2 eV or more had the right sign. The works were compared with those of 62 pairs, mostly from liquid drops on ceramics or glass and then raised by 28% (the median by which the solid metals' calculated surface energies exceed their liquids' measured surface tensions), and were 0.76 J/m² too high on average, most of all on nitrides, SiC and diamond, and their differences were worse than predicting none (1.04 against 0.54 J/m²). The dipole is unchecked. Where two metals' barriers were calculated to differ by 0.65 eV or more, the measured difference was typically a third of that, so a ranking of metals is the calculation's, and may not hold in real contacts. The 25 electron barriers that were calculated at 0.6 eV or less, with 1.5 eV or more for holes, were 0.5 eV too low on average. About a fifth of the library was added after this comparison: most of its magnets, ordered alloys and semimetals, every crystal of over 24 atoms, and those with Pr, Nd or a noble gas. Eleven electron barriers with those metals, seven of them Cr's, were then 0.77 eV off, or 0.43 without Cr on BN, which was 2.2 eV too low. Three more were stopped unfinished.", "properties": {"electron barrier": {"bar": "missed, with an error in a change of substrate of 0.63 eV, against a bar of 0.40 and 1.31 for predicting no change", "least_change_taken_as_resolved": "0.65 eV"}, "hole barrier": {"bar": "missed, with an error in a change of substrate of 0.80 eV, against a bar of 0.40 and 1.71 for predicting no change", "least_change_taken_as_resolved": "0.8 eV"}}, "failed": {"a barrier's change between two metals on one substrate": "an error of 0.44 eV, against a bar of 0.40 and 0.38 for predicting no change", "work of separation": "an error in a change of 1.04 J/m², against a bar of 0.45 and 0.54 for predicting no change"}}, "warnings": ["Nothing tests how far the two crystals would react in time, or whether this interface could be grown. Other faces, endings or oxygen contents can give very different values."], "caution": "Some of these results are doubtful; see the notes after them.", "substrate": {"formula": "La3TaO7", "space_group": "Cmcm", "lattice_lengths_A": [11.17, 7.529, 7.749], "face": "(100)", "cells_in_the_ending": 1, "outer_planes_before_relaxing": "La₂, O₆ at 1.1 Å, La₂Ta₂O₂ at 2.5 Å", "on_the_relaxed_bare_face": "each element's outermost atom lies at a depth of 0.0 Å for La, 0.5 Å for O and 2.4 Å for Ta", "hse06_gap_eV": 4.93, "r2scan_rvv10_gap_without_spin_orbit_coupling_eV": 3.94, "spin_orbit_coupling_included": true, "bare_ionisation_energy_eV": 3.94, "bare_electron_affinity_eV": -0.99}, "film": {"formula": "Cu", "space_group": "Fm-3m", "lattice_lengths_A": [3.569, 3.569, 3.569], "face": "(100)", "cells_in_the_ending": 1, "outer_planes_before_relaxing": "Cu, Cu at 1.8 Å", "note": "The lattice lengths are the unstrained crystal's, and the bare levels the strained film's.", "bare_work_function_eV": 4.56}, "fit": "9 cells of Cu(100) on 1 of La₃TaO₇(100), with [01-1] along [010], in 58.3 Å² and 151 atoms; the film is strained by +2.3% and −0.6% in the plane and −1.2% along its normal", "values": {"electron_barrier_eV": 2.86, "hole_barrier_eV": 2.07, "work_of_separation_J_per_m2": 0.72, "shortest_distance_across_A": 1.9, "interface_dipole_eV": 2.69}, "standard_errors": {}, "definitions": {"electron_barrier_eV": "The substrate's conduction edge less the Fermi level.", "hole_barrier_eV": "The Fermi level less the substrate's valence edge.", "work_of_separation_J_per_m2": "The energy to part the interface into two relaxed slabs, with the film still strained.", "shortest_distance_across_A": "The shortest distance between an atom of the substrate and one of the film.", "interface_dipole_eV": "How far joining raises the film's levels against the substrate's, from where a common vacuum level puts them."}, "search": ["the learned potential PET-MAD, with D3's dispersion, relaxed 32 placings, and has a work of separation of 0.87 J/m² for this one", "La₃TaO₇ ends, before relaxing and in one cell of its face, in La₂, O₆ at 1.1 Å, La₂Ta₂O₂ at 2.5 Å"], "other_endings": [], "bonding": "shortest distance across 1.90 Å (Cu–O, the film's atom first); contacts within 1.17 times their covalent radii and 0.7 Å of both atoms' shortest: Cu–O 1.7 per nm² at 1.90 Å, Cu–La 8.6 per nm² at 2.86–3.59 Å", "structure": {"cell_A": [[7.529, 0.0, 0.0], [0.0, 7.749, 0.0], [0.0, 0.0, 48.0]], "symbols": "La La O O O O O O La La Ta Ta O O O O O O O O La La La La O O O O O O La La Ta Ta O O O O O O O O La La La La O O O O O O La La Ta Ta O O O O O O O O La La La La O O O O O O La La Ta Ta O O O O O O O O La La Cu Cu Cu Cu Cu Cu Cu Cu Cu Cu Cu Cu Cu Cu Cu Cu Cu Cu Cu Cu Cu Cu Cu Cu Cu Cu Cu Cu Cu Cu Cu Cu Cu Cu Cu Cu Cu Cu Cu Cu Cu Cu Cu Cu Cu Cu Cu Cu Cu Cu Cu Cu Cu Cu Cu Cu Cu Cu Cu Cu Cu Cu Cu", "substrate_atoms": 88, "positions_from_the_learned_potential_A": [[1.25, 5.81, 6.81], [6.27, 1.94, 6.82], [3.27, 5.81, 7.42], [4.25, 1.94, 7.41], [1.34, 3.71, 7.71], [1.35, 0.16, 7.71], [6.18, 4.04, 7.71], [6.18, 7.59, 7.71], [3.77, 7.75, 8.79], [3.76, 3.87, 8.79], [0.0, 0.0, 9.17], [7.53, 3.87, 9.17], [7.05, 1.94, 9.15], [0.47, 5.81, 9.14], [6.13, 4.15, 10.49], [6.13, 7.47, 10.49], [1.41, 3.6, 10.49], [1.4, 0.28, 10.49], [3.92, 1.94, 10.36], [3.61, 5.81, 10.36], [5.93, 1.94, 11.58], [1.6, 5.81, 11.58], [5.27, 5.81, 12.06], [2.26, 1.94, 12.06], [7.34, 5.81, 13.15], [0.19, 1.94, 13.15], [5.16, 3.61, 13.21], [5.16, 0.27, 13.21], [2.37, 4.14, 13.21], [2.37, 7.48, 13.21], [0.0, 0.0, 14.6], [0.0, 3.87, 14.6], [3.76, 0.0, 14.6], [3.76, 3.87, 14.6], [3.28, 1.94, 14.6], [4.25, 5.81, 14.6], [2.37, 4.14, 15.99], [2.37, 7.48, 15.99], [5.16, 3.61, 15.99], [5.16, 0.27, 15.99], [0.19, 1.94, 16.05], [7.34, 5.81, 16.05], [2.26, 1.94, 17.13], [5.27, 5.81, 17.13], [1.51, 5.81, 17.65], [6.02, 1.94, 17.65], [3.57, 5.81, 18.73], [3.96, 1.94, 18.73], [1.4, 3.61, 18.79], [1.4, 0.27, 18.79], [6.13, 4.14, 18.79], [6.13, 7.48, 18.79], [3.76, 0.0, 20.18], [3.76, 3.87, 20.18], [0.0, 0.0, 20.18], [0.0, 3.87, 20.18], [7.04, 1.94, 20.18], [0.49, 5.81, 20.18], [6.13, 4.14, 21.57], [6.13, 7.48, 21.57], [1.4, 3.61, 21.57], [1.4, 0.27, 21.57], [3.96, 1.94, 21.63], [3.57, 5.81, 21.63], [6.02, 1.94, 22.72], [1.51, 5.81, 22.72], [5.35, 5.85, 23.25], [2.18, 1.97, 23.25], [7.37, 5.88, 24.41], [0.16, 2.01, 24.41], [4.83, 3.57, 23.96], [5.3, 0.3, 24.45], [2.23, 4.17, 24.45], [2.7, 7.44, 23.96], [7.22, 0.2, 26.1], [0.3, 4.07, 26.1], [3.69, 7.65, 25.6], [3.84, 3.77, 25.6], [3.3, 1.88, 25.6], [4.23, 5.76, 25.6], [2.67, 3.98, 27.2], [2.15, 7.54, 26.75], [5.37, 3.66, 26.75], [4.86, 0.1, 27.2], [0.5, 2.02, 27.41], [7.02, 5.89, 27.42], [2.55, 1.77, 28.01], [4.97, 5.63, 28.01], [7.46, 6.16, 41.19], [1.19, 4.87, 39.49], [7.46, 6.16, 37.73], [1.19, 4.87, 36.0], [7.46, 6.16, 34.28], [1.17, 4.88, 32.49], [7.44, 6.15, 30.75], [2.44, 6.16, 41.19], [3.69, 4.87, 39.49], [2.44, 6.16, 37.73], [3.7, 4.87, 36.0], [2.43, 6.16, 34.28], [3.68, 4.86, 32.55], [2.45, 6.17, 30.81], [4.95, 6.16, 41.19], [6.2, 4.87, 39.49], [4.95, 6.16, 37.73], [6.21, 4.87, 36.0], [4.96, 6.16, 34.27], [6.23, 4.85, 32.52], [4.94, 6.16, 30.93], [7.46, 3.57, 41.19], [1.19, 2.28, 39.49], [7.46, 3.58, 37.73], [1.19, 2.28, 36.0], [7.46, 3.58, 34.28], [1.16, 2.3, 32.52], [7.46, 3.57, 30.76], [2.44, 3.57, 41.19], [3.69, 2.28, 39.49], [2.44, 3.58, 37.73], [3.7, 2.28, 36.0], [2.43, 3.58, 34.27], [3.71, 2.29, 32.54], [2.45, 3.58, 30.83], [4.95, 3.57, 41.19], [6.2, 2.28, 39.49], [4.95, 3.58, 37.73], [6.21, 2.28, 36.0], [4.96, 3.58, 34.27], [6.21, 2.28, 32.5], [4.94, 3.58, 30.82], [7.46, 0.99, 41.19], [1.19, 7.45, 39.49], [7.46, 0.99, 37.73], [1.19, 7.45, 36.0], [7.46, 1.0, 34.28], [1.16, 7.43, 32.51], [7.47, 1.0, 30.77], [2.44, 0.99, 41.19], [3.69, 7.45, 39.49], [2.44, 0.99, 37.73], [3.7, 7.45, 36.0], [2.43, 1.0, 34.27], [3.69, 7.45, 32.56], [2.44, 0.99, 30.91], [4.95, 0.99, 41.19], [6.2, 7.45, 39.49], [4.95, 0.99, 37.73], [6.21, 7.45, 36.0], [4.96, 0.99, 34.28], [6.23, 7.47, 32.51], [4.93, 0.98, 30.8]], "relaxed_positions_A": [[1.25, 5.81, 6.81], [6.27, 1.94, 6.82], [3.27, 5.81, 7.42], [4.25, 1.94, 7.41], [1.34, 3.71, 7.71], [1.35, 0.16, 7.71], [6.18, 4.04, 7.71], [6.18, 7.59, 7.71], [3.77, 7.75, 8.79], [3.76, 3.87, 8.79], [0.0, 0.0, 9.17], [7.53, 3.87, 9.17], [7.05, 1.94, 9.15], [0.47, 5.81, 9.14], [6.13, 4.15, 10.49], [6.13, 7.47, 10.49], [1.41, 3.6, 10.49], [1.4, 0.28, 10.49], [3.92, 1.94, 10.36], [3.61, 5.81, 10.36], [5.93, 1.94, 11.58], [1.6, 5.81, 11.58], [5.27, 5.81, 12.06], [2.26, 1.94, 12.06], [7.34, 5.81, 13.15], [0.19, 1.94, 13.15], [5.16, 3.61, 13.21], [5.16, 0.27, 13.21], [2.37, 4.14, 13.21], [2.37, 7.48, 13.21], [0.0, 0.0, 14.6], [0.0, 3.87, 14.6], [3.76, 0.0, 14.6], [3.76, 3.87, 14.6], [3.28, 1.94, 14.6], [4.25, 5.81, 14.6], [2.37, 4.14, 15.99], [2.37, 7.48, 15.99], [5.16, 3.61, 15.99], [5.16, 0.27, 15.99], [0.19, 1.94, 16.05], [7.34, 5.81, 16.05], [2.26, 1.94, 17.13], [5.27, 5.81, 17.13], [1.51, 5.81, 17.65], [6.02, 1.94, 17.65], [3.57, 5.81, 18.73], [3.96, 1.94, 18.73], [1.4, 3.61, 18.79], [1.4, 0.27, 18.79], [6.13, 4.14, 18.79], [6.13, 7.48, 18.79], [3.76, 0.0, 20.18], [3.76, 3.87, 20.18], [0.0, 0.0, 20.18], [0.0, 3.87, 20.18], [7.04, 1.94, 20.18], [0.49, 5.81, 20.18], [6.13, 4.14, 21.57], [6.13, 7.48, 21.57], [1.4, 3.61, 21.57], [1.4, 0.27, 21.57], [3.96, 1.94, 21.63], [3.57, 5.81, 21.63], [6.02, 1.94, 22.72], [1.51, 5.81, 22.72], [5.39, 5.84, 23.21], [2.17, 1.98, 23.2], [7.35, 5.89, 24.61], [0.15, 2.01, 24.54], [4.81, 3.56, 23.93], [5.3, 0.29, 24.42], [2.19, 4.16, 24.48], [2.62, 7.47, 23.98], [7.25, 0.23, 26.08], [0.32, 4.04, 26.16], [3.7, 7.67, 25.54], [3.82, 3.79, 25.53], [3.32, 1.89, 25.59], [4.19, 5.76, 25.52], [2.74, 3.98, 27.23], [2.18, 7.51, 26.77], [5.42, 3.75, 26.69], [4.9, 0.07, 27.16], [0.5, 2.01, 27.48], [7.06, 5.79, 28.17], [2.6, 1.74, 27.97], [4.82, 5.61, 27.96], [7.43, 6.12, 41.04], [1.15, 4.83, 39.35], [7.43, 6.12, 37.59], [1.15, 4.83, 35.86], [7.43, 6.11, 34.08], [1.11, 4.86, 32.24], [7.42, 6.02, 30.02], [2.41, 6.12, 41.04], [3.66, 4.83, 39.35], [2.41, 6.12, 37.59], [3.66, 4.83, 35.86], [2.39, 6.12, 34.08], [3.64, 4.83, 32.35], [2.42, 6.15, 30.58], [4.92, 6.12, 41.04], [6.17, 4.83, 39.35], [4.92, 6.12, 37.59], [6.17, 4.83, 35.86], [4.93, 6.12, 34.07], [6.22, 4.82, 32.28], [4.9, 6.14, 30.77], [7.43, 3.54, 41.04], [1.15, 2.25, 39.35], [7.43, 3.54, 37.59], [1.15, 2.25, 35.86], [7.43, 3.54, 34.07], [1.13, 2.27, 32.3], [7.43, 3.48, 30.5], [2.41, 3.54, 41.04], [3.66, 2.25, 39.35], [2.41, 3.54, 37.59], [3.66, 2.25, 35.86], [2.39, 3.55, 34.07], [3.68, 2.26, 32.36], [2.43, 3.56, 30.64], [4.92, 3.54, 41.04], [6.17, 2.25, 39.35], [4.92, 3.54, 37.59], [6.17, 2.25, 35.86], [4.93, 3.54, 34.07], [6.19, 2.23, 32.28], [4.9, 3.53, 30.64], [7.43, 0.95, 41.04], [1.15, 7.41, 39.35], [7.43, 0.96, 37.59], [1.15, 7.41, 35.86], [7.43, 0.95, 34.08], [1.1, 7.36, 32.27], [7.45, 0.93, 30.51], [2.41, 0.95, 41.04], [3.66, 7.41, 39.35], [2.41, 0.96, 37.59], [3.66, 7.41, 35.86], [2.39, 0.95, 34.07], [3.66, 7.42, 32.38], [2.42, 0.94, 30.76], [4.92, 0.95, 41.04], [6.17, 7.41, 39.35], [4.92, 0.96, 37.59], [6.17, 7.41, 35.86], [4.94, 0.96, 34.08], [6.22, 7.41, 32.29], [4.91, 0.95, 30.61]], "largest_force_eV_per_A": 0.058}, "notes_on_the_results": {"known_limit": "Against measurements of liquid metals on crystals with a gap, this method's works of separation did worse than predicting no change. They are those of ideal, clean faces, and can be many times the measured ones, above all on diamond, SiC and nitrides. "}, "run_times": ["structure search with the learned potential PET-MAD and D3 (151 atoms): 342 s on 16 vCPUs (AMD EPYC).", "r²SCAN+rVV10 potentials and edges of a bulk crystal in our DFT code (22 atoms): 7 s on 16 vCPUs (AMD EPYC).", "HSE06 band edges of a bulk crystal in our DFT code (22 atoms): 7 s on 60 vCPUs (AMD EPYC).", "r²SCAN+rVV10 relaxation of a slab in our DFT code, 3 runs (63 to 151 atoms): 78 to 3,024 s each on 16 vCPUs (AMD EPYC).", "r²SCAN+rVV10 single point of a slab in our DFT code, 3 runs (63 to 151 atoms): 64 to 1,175 s each on 16 vCPUs (AMD EPYC)."]}